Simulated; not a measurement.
{"formula": "BaAg10In2", "space_group": "Fmmm", "property": "orbital make-up of the electronic states", "method": {"name": "r²SCAN, with Löwdin's projections of the states", "program": "our DFT code", "known_error": "In our tests on 61 crystals, our DFT code and VASP agreed within 0.05 eV on a centre and 1 point on a share nine times in ten, but another choice of orbitals often changes a share by 10 to 60% of itself, and typically moves a centre by 0.1 eV, or by 0.3 for an early metal's d and 0.7 for a metal's p."}, "notes": ["Our DFT code projects the states on free atoms' orbitals, made orthogonal by Löwdin's method, and our own script averages over energy, so counts and shares are approximate.", "A shell's centre is the mean energy of the middle 80% of its filled states, over all its element's atoms, and its marks are the means around their 10% and 90% points. Its count includes its share of the bonds, so a formally empty shell has one too.", "Energies are from the Fermi level, and states are counted down to −12 eV, or −17 for Ba 5p, In 5s and In 5p. A shell may have gaps between its marks, so its centre is a mean and needn't be a level. Weight in a distant band can pull a mark far out, and the centre too.", "Densities of states are of both spins, and are converged to about 5%, except beside narrow peaks and in dips. Those at the Fermi level are averaged over about 0.1 eV, so beside a steep edge they take in its tail.", "The empty d shell of Ba is projected on for the shares, and not for the counts.", "The d shell of Ba is wide enough to take in part of the neighbours' states, so its weight at the Fermi level can be too high.", "These states are calculated without spin–orbit coupling, which would split Ba 5p and In 5p."], "caution": "Some of these results are doubtful; see the notes after them.", "values": {"filled_shells": {"Ba 5p": {"electrons_per_atom": 6.0, "centre_eV": -13.91, "lower_mark_eV": -14.0, "upper_mark_eV": -13.5}, "Ag 4d": {"electrons_per_atom": 9.9, "centre_eV": -4.91, "lower_mark_eV": -6.0, "upper_mark_eV": -3.8}, "In 5s": {"electrons_per_atom": 1.3, "centre_eV": -6.14, "lower_mark_eV": -8.7, "upper_mark_eV": -1.2}, "In 5p": {"electrons_per_atom": 2.7, "centre_eV": -3.29, "lower_mark_eV": -7.1, "upper_mark_eV": -0.6}}, "states_at_the_fermi_level_per_eV_per_atom": 0.29, "mean_states_per_eV_per_atom_in_ranges_from_the_fermi_level": {"−1.5 to 0 eV": 0.28, "−0.3 to 0 eV": 0.27, "0 to 0.3 eV": 0.31, "0 to 1.5 eV": 0.38}, "shares_at_the_fermi_level_percent": {"In 5p": 22, "Ba 5d": 14, "Ag 4d": 10, "In 5s": 6, "the rest": 49}, "states_at_the_fermi_level_per_eV_per_atom_of_its_element": {"Ba 5d": 0.52, "Ag 4d": 0.037, "In 5s": 0.11, "In 5p": 0.41}}, "structure": {"cell": {"a": 5.642, "b": 13.339, "c": 14.27}, "sites": [["Ba", "4a", 0, 0, 0], ["Ag", "8e", 0.25, 0.25, 0], ["Ag", "16m", 0, 0.1133, 0.3892], ["Ag", "16m", 0, 0.1827, 0.1731], ["In", "8d", 0.25, 0, 0.25]], "relaxed_in": "r²SCAN", "starting_structure": "a guess, made by putting other elements into a known structure and scaling its cell"}, "ground_state": {"method": "r²SCAN", "program": "our DFT code", "energy_above_hull_meV_per_atom": 72, "magnetic_order": "none"}, "notes_on_the_results": {"notes": ["Within 1.5 eV of the Fermi level the density of states, per eV and atom and averaged over about 0.1 eV, is highest (0.44) at +0.65 eV. Within 1.5 eV of the Fermi level it is lowest (0.23) at −0.35 eV.", "The rest of the states lies in shells that aren't named, such as most elements' outer s, or in no orbital, as between the atoms. At the Fermi level it is so large that the named shells are a poor description. Most metals' empty p shells aren't projected on, so their neighbours' counts and shares take in part of that weight."]}, "run_times": {"this_property": ["Our DFT code, r²SCAN single point with density of states, 2 runs (13 atoms, 7×7×7 k-mesh, 14×14×14 k-mesh for the density of states): 51 to 56 s each on 16 vCPUs (AMD EPYC).", "Of these, the runs added for the analysis of the shells (methods run: r²SCAN) used 14 vCPU-minutes.", "Of these, the runs added for the analysis of the Fermi level (methods run: r²SCAN) used 15 vCPU-minutes.", "A calculation may also rest on runs that weren't added for it."]}}